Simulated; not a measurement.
{"formula": "LiZrPt", "space_group": "Cmcm", "property": "plasma frequency and Fermi velocity", "method": {"name": "r²SCAN", "program": "The DFT code and BoltzTraP2 26.3.1", "known_error": "In our tests on 28 metals, its plasma frequencies missed the measured ones by 13% in the median and were mostly too high, most of all in the magnets Fe and FeSn, at 1.7 and 2.6 times the measured."}, "notes": ["BoltzTraP2 interpolated the bands from 342 irreducible k-points. The sums over the Fermi surface are at 300 K, without spin–orbit coupling. The plasma frequency is Drude's, unscreened. All electrons are taken to have one mean free path λ, which isn't calculated. Correlations that make electrons heavier are left out."], "structure": {"cell": {"a": 4.399, "b": 9.194, "c": 5.137}, "sites": [["Li", "4a", 0, 0, 0], ["Zr", "4c", 0, 0.2901, 0.25], ["Pt", "4c", 0, 0.604, 0.25]], "relaxed_in": "r²SCAN", "starting_structure": "a guess, made by putting other elements into another crystal's structure, and relaxing or resizing it with learned potentials"}, "values": {"plasma_frequency_eV": 3.62, "rms_fermi_velocity_1e5_m_per_s": 3.94, "resistivity_times_mean_free_path_1e-16_ohm_m2": 16.5, "lowest_plasma_frequency_eV": 3.21, "highest_plasma_frequency_eV": 3.87, "resistivity_times_mean_free_path_along_best_axis_1e-16_ohm_m2": 14.0, "resistivity_times_mean_free_path_along_worst_axis_1e-16_ohm_m2": 23.7}, "ground_state": {"method": "r²SCAN", "program": "dft", "energy_above_hull_meV_per_atom": 0, "magnetic_order": "none"}, "notes_on_the_results": {"notes": ["The plasma frequency is 3.87 eV along c, 3.75 along a and 3.21 along b, with a root mean square of 3.62. On their own k-mesh, these sums have 0.56 states per eV and atom at the Fermi level.", "The resistivity times λ is 14.0 × 10⁻¹⁶ Ω m² along c, 14.8 along a and 23.7 along b, with a harmonic mean of 16.5."]}, "run_times": {"this_property": ["r²SCAN single point with band energies (6 atoms, 480 k-points, bands at 136 k-points): 15 s on 4 vCPUs (Intel Xeon).", "r²SCAN single point with band energies, 2 runs (6 atoms, 480 k-points): 5 s (bands at 342 k-points) and 6 s (bands at 320 k-points) on 16 vCPUs.", "BoltzTraP2, band interpolation and Boltzmann transport, 2 runs (6 atoms): 4 s (3 bands, 136 irreducible k-points) and 4 s (4 bands, 342 irreducible k-points) on 4 vCPUs (AMD EPYC).", "Together these used 4.5 vCPU-minutes."]}}